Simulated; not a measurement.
{"formula": "SrMg3SnN4", "space_group": "I4_1/a", "property": "effective masses", "method": {"name": "r²SCAN without spin–orbit coupling or phonons, as the bare bands' conductivity masses, averaged over each edge's carriers at 300 K", "program": "The DFT code and BoltzTraP2 26.3.1", "known_error": "In our tests against HSE06 with spin–orbit coupling, r²SCAN's mean masses were 8% off for the electrons of 12 semiconductors and 13% off for the holes of nine, which were mostly too light."}, "notes": ["A carrier's mass is the harmonic mean over directions.", "The distance to the next band is the least at one k-point, among the states within 0.1 eV of the edge.", "Coordinates of k are in the reciprocal axes of the conventional cell.", "The remaining notes are on the crystal's structure and ground state.", "The gap in r²SCAN is typically 20 to 30% too narrow, by our tests."], "values": {"electron_mass_mₑ": 0.24, "electron_masses_by_direction_mₑ": {"in the ab plane": 0.23, "along c": 0.25}, "electron_density_of_states_mass_mₑ": 0.23, "effective_density_of_conduction_states_at_300_K_per_cm3": 2.8e+18, "conduction_bottom_at": "Γ", "distance_to_the_next_conduction_band_eV": 1.02, "hole_mass_mₑ": 2.6, "hole_masses_by_direction_mₑ": {"in the ab plane": 2.0, "along c": 6.8}, "hole_density_of_states_mass_mₑ": 8.5, "effective_density_of_valence_states_at_300_K_per_cm3": 6.2e+20, "valence_top_at": "near k = (0.2, 0.22, 0.45)", "distance_to_the_next_valence_band_eV": 0.0}, "structure": {"origin_choice": 2, "cell": {"a": 12.107, "c": 13.835}, "sites": [["Sr", "16f", 0.245, 0.0002, 0.3125], ["Mg", "16f", 0.0209, 0.4069, 0.8137], ["Mg", "16f", 0.0238, 0.4076, 0.5609], ["Mg", "16f", 0.0241, 0.4117, 0.0642], ["Sn", "16f", 0.024, 0.4119, 0.3113], ["N", "16f", 0.0723, 0.0829, 0.4352], ["N", "16f", 0.0749, 0.0795, 0.1883], ["N", "16f", 0.0761, 0.0789, 0.6867], ["N", "16f", 0.0746, 0.0813, 0.9399]], "relaxed_in": "r²SCAN", "starting_structure": "a guess, made by putting other elements into another crystal's structure, and relaxing or resizing it with learned potentials"}, "ground_state": {"method": "r²SCAN", "program": "dft", "energy_above_hull_meV_per_atom": 0, "magnetic_order": "none"}, "notes_on_the_results": {"notes": ["The valence band comes within 0.02 eV of its top at Γ too."]}, "run_times": {"this_property": ["r²SCAN single point with band energies, 7 runs (72 atoms, 2×2×2 k-mesh): from 12 s (bands at 1 k-point) to 5.5 min (bands at 262 k-points) on 16 vCPUs, summing to 17 min.", "BoltzTraP2, band interpolation and Boltzmann transport (72 atoms, 20 bands, 491 irreducible k-points): 14 s on 4 vCPUs (AMD EPYC).", "Together these used 4.5 vCPU-hours."]}}